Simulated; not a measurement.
{"subject": "Segregation of Zr to the Σ27 (115)[1-10] symmetric tilt boundary of Cu (fcc)", "series": ["Guests at the Σ27 (115)[1-10] symmetric tilt boundary of Cu (fcc), in which the guest changes", "Zr at the grain boundaries of Cu (fcc), in which the boundary changes", "Zr at the Σ27 (115)[1-10] symmetric tilt boundary of fcc metals, in which the host changes"], "method": "Plane-wave PAW r²SCAN, at a cutoff of 450 eV, with no spin–orbit coupling, zero-point energy or entropy. The periodic cell has 216 sites and one guest for every 1.00 nm² of the boundary, 7.6 Å from its images. Its size is fixed, and its second boundary, whose atoms are held, is 12.5 Å away. The learned potential PET-MAD proposed forms at the boundary from 25 starts. r²SCAN relaxed 7 of those forms, mostly the likeliest to be lowest. The perfect crystal, in a cell of 108 sites, was searched likewise. The starts had the guest both on sites and in holes, and an atom that it replaces goes to the perfect crystal. A guest beside a vacancy wasn't tried, and a large one may lie lower there. Relaxations ran to 0.015 eV/Å, looser than the program's default, on 3 k-points with a Gaussian smearing of 0.25 eV. Each energy is a single point on 24 k-points, at a smearing of 0.15 eV, with a search for lower electronic states, extrapolated to no smearing. In those the program solves a few k-points and interpolates to the rest, which isn't its default, and the search's trials take a coarser mesh. The other cells' meshes are about as dense. The other methods are such single points on r²SCAN's lowest structures, scaled to their own volume of Cu: PBEsol (360 eV, lengths × 0.9964) and RPBE (360 eV, lengths × 1.0269). Neighbours are an element's atoms up to 1.25 times as far as its nearest. A segregation energy is a form's energy less that of the guest's lowest form in the perfect crystal, so a negative one means that the boundary binds it. Whether the guest would dissolve or precipitate isn't tested.", "known_errors": "In our tests on 14 cases in metals, twice the area moved the lowest segregation energy by 0.04 eV on average (6% of the mean size, and at most 0.20 eV), and the change in the work of separation by 0.05 eV on average (5% of the mean size, and at most 0.39 eV). Harder searches on other potentials found a form over 0.05 eV lower, in the bulk or at the boundary, in none of 40 random cases, and on the faces in 1 of 40.", "lab_check": "This sort missed its lab check, of segregation energies in metals. Differences between guests' enthalpies in one metal were off by 0.43 eV, or 139% of their measured size. The median of three of our higher-energy boundaries stood for a polycrystal. Ours is the lowest site's energy at 0 K, while a measurement is made hot, and averages over many sites.", "clean_boundary": {"method": "r²SCAN", "crystal": "fcc", "sigma": 27, "disorientation_deg": 31.59, "energy_J_m2": 0.767, "excess_volume_A": 0.1, "work_of_separation_J_m2": 3.08, "roomiest_hole_radius_A": 1.9, "roomiest_hole_radius_in_the_bulk_A": 1.79, "repeat_in_coincidence_cells": 2, "found_by": "A search of 4,129 trials on interatomic potentials, ranked by the learned PET-MAD, varied the grains' slide, the boundary's number of atoms and its repeat, at the crystal's composition. r²SCAN relaxed the lowest candidates, and this is the lowest of those that ended soundly, or the simplest that ties with it. Another form lies within 3% of its energy."}, "in_the_perfect_crystal": [{"form": "in place of Cu", "r²SCAN": {"site_without_the_guest": {"neighbours": "12 Cu at a mean 2.53 Å", "Voronoi_volume_A3": 11.4}, "guest_to_neighbours_A": {"Cu": [2.63, 2.63, 2.63, 2.63, 2.63, 2.63, 2.63, 2.63, 2.63, 2.63, 2.63, 2.63]}, "guest_Voronoi_volume_A3": 12.9, "largest_move_of_the_host_A": 0.11, "guest_Bader_charge_e": 1.51}}], "at_the_boundary": [{"form": "in place of Cu, 3.0 Å from the plane (the roomiest site)", "such_places_per_nm2": 6.02, "r²SCAN": {"site_without_the_guest": {"neighbours": "13 Cu at a mean 2.64 Å", "Voronoi_volume_A3": 12.6}, "guest_to_neighbours_A": {"Cu": [2.6, 2.6, 2.71, 2.72, 2.73, 2.76, 2.76, 2.77, 2.77, 2.78, 2.78, 2.79, 2.83]}, "guest_Voronoi_volume_A3": 14.1, "largest_move_of_the_host_A": 0.22, "guest_Bader_charge_e": 1.58, "segregation_energy_eV": -0.92}}, {"form": "in place of Cu, 1.0 Å from the plane", "such_places_per_nm2": 6.02, "r²SCAN": {"site_without_the_guest": {"neighbours": "12 Cu at a mean 2.57 Å", "Voronoi_volume_A3": 12.0}, "guest_to_neighbours_A": {"Cu": [2.6, 2.6, 2.61, 2.69, 2.69, 2.72, 2.72, 2.73, 2.77, 2.77, 2.84, 2.84, 3.04]}, "guest_Voronoi_volume_A3": 14.0, "largest_move_of_the_host_A": 0.36, "guest_Bader_charge_e": 1.57, "segregation_energy_eV": -0.61}}, {"form": "in place of Cu, 1.4 Å from the plane", "such_places_per_nm2": 6.02, "r²SCAN": {"site_without_the_guest": {"neighbours": "11 Cu at a mean 2.49 Å", "Voronoi_volume_A3": 11.5}, "guest_off_that_site_A": 0.48, "guest_to_neighbours_A": {"Cu": [2.6, 2.61, 2.64, 2.64, 2.64, 2.68, 2.69, 2.69, 2.73, 2.78, 2.78, 3.1]}, "guest_Voronoi_volume_A3": 14.3, "largest_move_of_the_host_A": 0.7, "guest_Bader_charge_e": 1.58, "segregation_energy_eV": -0.29}}, {"form": "in place of Cu, 2.0 Å from the plane", "such_places_per_nm2": 6.02, "r²SCAN": {"site_without_the_guest": {"neighbours": "12 Cu at a mean 2.56 Å", "Voronoi_volume_A3": 11.7}, "guest_to_neighbours_A": {"Cu": [2.58, 2.58, 2.58, 2.59, 2.64, 2.67, 2.67, 2.7, 2.7, 2.77, 2.77, 2.89, 3.2]}, "guest_Voronoi_volume_A3": 13.5, "largest_move_of_the_host_A": 0.21, "guest_Bader_charge_e": 1.52, "segregation_energy_eV": -0.28}}, {"form": "in place of Cu, 0.3 Å from the plane", "such_places_per_nm2": 6.02, "r²SCAN": {"site_without_the_guest": {"neighbours": "12 Cu at a mean 2.55 Å", "Voronoi_volume_A3": 11.5}, "guest_to_neighbours_A": {"Cu": [2.59, 2.59, 2.65, 2.66, 2.67, 2.68, 2.73, 2.73, 2.75, 2.75, 2.76, 2.77, 2.9]}, "guest_Voronoi_volume_A3": 13.6, "largest_move_of_the_host_A": 0.67, "guest_Bader_charge_e": 1.55, "segregation_energy_eV": -0.17}}, {"form": "in place of Cu, 2.6 Å from the plane", "such_places_per_nm2": 6.02, "r²SCAN": {"site_without_the_guest": {"neighbours": "12 Cu at a mean 2.54 Å", "Voronoi_volume_A3": 11.5}, "guest_to_neighbours_A": {"Cu": [2.59, 2.59, 2.63, 2.64, 2.66, 2.66, 2.66, 2.66, 2.66, 2.7, 2.7, 2.7]}, "guest_Voronoi_volume_A3": 13.2, "largest_move_of_the_host_A": 0.27, "guest_Bader_charge_e": 1.51, "segregation_energy_eV": -0.07}}, {"form": "in place of Cu, 2.3 Å from the plane (the tightest site)", "such_places_per_nm2": 6.02, "r²SCAN": {"site_without_the_guest": {"neighbours": "12 Cu at a mean 2.50 Å", "Voronoi_volume_A3": 11.0}, "guest_to_neighbours_A": {"Cu": [2.57, 2.58, 2.59, 2.59, 2.59, 2.59, 2.6, 2.67, 2.67, 2.68, 2.68, 2.7]}, "guest_Voronoi_volume_A3": 12.8, "largest_move_of_the_host_A": 0.47, "guest_Bader_charge_e": 1.5, "segregation_energy_eV": 0.46}}], "lowest_form": {"segregation_energy_eV": {"r²SCAN": -0.92, "PBEsol": -0.91, "RPBE": -0.73}, "agreement": "The methods agree on the sign. In r²SCAN, PBEsol and RPBE the boundary binds the guest. They span 0.19 eV, or 21% of the largest."}, "cohesion": {"method": "The cell is parted at the weakest cut that was found for the clean boundary (others may be as weak) by 13 Å of vacuum, with a dipole correction, and relaxed. The change in the work of separation is the guest's energy on the faces less that in its lowest form at the boundary (Rice and Wang's measure), so a positive one strengthens it and a negative one embrittles it. This is ideal brittle parting, with no plasticity, and it matters only as far as the guest gathers there. r²SCAN relaxed 3 of the potential's forms on the faces.", "lab_check": "This sort passed its lab check, of the sign of a guest's effect on cohesion in metals. Most of those measurements are loose, and the size of the change is unchecked.", "with_the_guest_in_its_lowest_form_on_or_just_under_either_face": {"form": "in place of Cu, 0.7 Å beneath the outermost plane of a face, though open to the vacuum", "r²SCAN": {"site_without_the_guest": {"neighbours": "10 Cu at a mean 2.55 Å"}, "guest_off_that_site_A": 0.4, "guest_to_neighbours_A": {"Cu": [2.61, 2.61, 2.67, 2.68, 2.68, 2.73, 2.73, 2.86, 2.86, 2.96]}, "largest_move_of_the_host_A": 0.26, "guest_Bader_charge_e": 1.53, "change_in_work_function_eV": -0.03, "segregation_energy_eV": -0.62}, "change_in_work_of_separation_eV_per_guest": {"r²SCAN": 0.3, "PBEsol": 0.33, "RPBE": 0.43}, "at_this_coverage": {"r²SCAN": {"J_m2": 0.05, "percent_of_the_clean_work": 1.6}}, "agreement": "The methods agree on the sign. In r²SCAN, PBEsol and RPBE it raises the work of separation of the boundary. They span 0.13 eV, or 30% of the largest."}, "with_the_guest_left_where_that_cut_finds_it": "That cut misses the guest, which stays 2.8 Å under a face."}, "structure": {"about": "The lowest form at the boundary, relaxed in r²SCAN, in Å, from the guest outwards. The boundary is normal to z.", "cell": [[7.585, 0.0, 0.0], [0.0, 13.138, 0.0], [0.0, 0.0, 24.966]], "atoms": "Zr 0.00 0.00 0.00; Cu 2.60 -0.02 -0.04; Cu -2.60 -0.03 -0.03; Cu -0.01 2.70 0.29; Cu 1.27 -2.17 1.04; Cu -1.29 -2.17 1.04; Cu 1.27 1.34 2.05; Cu -1.29 1.33 2.05; Cu 1.28 -0.67 -2.37; Cu -1.29 -0.67 -2.36; Cu 1.28 1.75 -1.73; Cu -1.29 1.75 -1.73; Cu -0.01 -2.51 -1.22; Cu -0.01 -0.80 2.71; Cu 2.50 2.58 0.27; Cu -2.52 2.58 0.27; Cu 2.50 -2.43 -1.16; Cu -2.53 -2.43 -1.17; Cu 2.50 -0.78 2.64; Cu -2.52 -0.78 2.65; Cu 0.00 1.02 -3.75; Cu 3.78 -2.10 1.00; Cu 3.78 1.26 1.96; Cu 3.79 1.70 -1.69; Cu 3.79 -0.66 -2.33; Cu 1.25 -4.32 -0.11; Cu -1.28 -4.32 -0.11; Cu 1.25 4.17 -1.34; Cu -1.28 4.17 -1.34; Cu 1.24 3.81 2.22; Cu 1.25 0.57 4.37; Cu -1.28 3.81 2.22; Cu -1.28 0.57 4.37; Cu -0.02 -4.13 2.06; Cu 0.00 -1.40 -4.41; Cu 2.54 1.03 -3.76; Cu -2.53 1.02 -3.77; Cu 1.26 -3.15 -3.30; Cu -1.28 -3.15 -3.30; Cu 1.24 -2.80 3.65; Cu -1.28 -2.79 3.64; Cu -0.02 2.68 3.96; Cu -0.01 3.42 -3.34; Cu -0.02 5.13 0.62; Cu 2.52 -4.13 2.07; Cu -2.56 -4.13 2.06; Cu 2.54 -1.40 -4.43; Cu -2.54 -1.40 -4.43; Cu 2.51 2.69 3.96; Cu -0.02 -4.93 -2.22; Cu -0.02 -1.42 5.22; Cu 2.53 3.43 -3.35; Cu -2.55 2.69 3.96; Cu -2.54 3.43 -3.35; Cu 2.51 5.08 0.60; Cu -2.55 5.08 0.60; Cu 3.77 -4.30 -0.11; Cu 3.78 4.13 -1.33; Cu 3.77 3.76 2.19; Cu 3.78 0.57 4.33; Cu -1.26 0.26 -5.75; Cu 1.27 0.26 -5.75; Cu 3.78 -3.13 -3.27; Cu 3.77 -2.76 3.62; Cu 2.50 -1.40 5.20; Cu 2.51 -4.91 -2.21; Cu -2.54 -4.91 -2.21; Cu -2.55 -1.40 5.20; Cu -1.26 2.67 -5.33; Cu 1.26 2.67 -5.33; Cu 1.26 -6.16 1.56; Cu -1.30 -6.16 1.56; Cu -0.01 5.80 -2.90; Cu -0.02 5.70 3.26; Cu 1.25 2.35 6.07; Cu 0.00 -3.87 -5.38; Cu -1.28 2.35 6.07; Cu 1.25 6.56 -0.90; Cu -1.29 6.56 -0.90; Cu -0.01 -3.91 5.57; Cu 1.25 -5.39 3.99; Cu -1.28 -5.39 3.99; Cu 1.24 0.04 6.76; Cu -1.29 0.04 6.76; Cu -3.79 0.26 -5.75; Cu -1.26 -2.04 -6.48; Cu 1.26 -2.04 -6.48; Cu 2.52 5.81 -2.90; Cu -2.54 5.81 -2.90; Cu 1.25 4.64 5.07; Cu -1.28 4.64 5.07; Cu 2.52 5.69 3.26; Cu -2.55 5.68 3.26; Cu -3.79 2.67 -5.34; Cu 2.53 -3.86 -5.37; Cu -2.54 -3.86 -5.37; Cu 1.26 -5.66 -4.31; Cu -1.28 -5.66 -4.31; Cu 1.26 5.12 -4.96; Cu -1.27 5.12 -4.96; Cu 2.52 -3.91 5.56; Cu -2.55 -3.90 5.56; Cu 3.77 -6.17 1.55; Cu 0.01 1.72 -7.27; Cu 3.77 2.35 6.07; Cu 3.77 6.56 -0.90; Cu 1.25 -2.36 7.17; Cu -1.28 -2.36 7.17; Cu 3.78 -5.39 3.99; Cu 3.77 0.04 6.75; Cu -3.79 -2.04 -6.49; Cu 3.78 4.64 5.08; Cu -2.52 1.72 -7.27; Cu 2.53 1.72 -7.27; Cu 3.78 -5.66 -4.30; Cu 3.79 5.12 -4.97; Cu 0.00 4.22 -6.93; Cu -1.26 -0.21 -8.16; Cu 1.27 -0.21 -8.16; Cu -0.02 1.67 8.13; Cu -0.01 4.16 7.18; Cu 3.78 -2.36 7.16; Cu -2.53 4.22 -6.93; Cu 2.53 4.22 -6.93; Cu 2.51 1.66 8.13; Cu 2.52 4.16 7.18; Cu -2.55 1.66 8.13; Cu -2.54 4.16 7.18; Cu -1.27 -4.29 -7.52; Cu 1.27 -4.29 -7.52; Cu -0.02 -0.74 8.76; Cu -0.01 -6.48 5.99; Cu 0.00 -2.29 -8.60; Cu -3.79 -0.21 -8.16; Cu 1.26 -4.79 7.55; Cu -1.27 -4.79 7.55; Cu 0.00 -6.32 -6.55; Cu 2.51 -0.74 8.75; Cu -2.55 -0.74 8.75; Cu 2.52 -6.48 6.00; Cu -2.54 -6.48 6.00; Cu -2.53 -2.29 -8.60; Cu 2.53 -2.29 -8.60; Cu 2.52 -6.32 -6.55; Cu -2.53 -6.32 -6.55; Cu -1.26 3.08 -8.84; Cu 1.27 3.08 -8.84; Cu -3.79 -4.29 -7.52; Cu -0.01 -3.12 9.17; Cu 3.79 -4.79 7.55; Cu 0.00 1.13 -9.84; Cu 1.26 3.42 9.22; Cu -1.27 3.42 9.22; Cu 2.52 -3.12 9.18; Cu -2.54 -3.12 9.18; Cu -3.79 3.08 -8.84; Cu -2.53 1.13 -9.84; Cu 1.26 5.99 8.19; Cu 2.53 1.13 -9.84; Cu -1.27 5.99 8.19; Cu 1.25 0.91 10.20; Cu -1.26 5.63 -8.55; Cu 1.27 5.63 -8.55; Cu -1.28 0.91 10.20; Cu 3.78 3.42 9.22; Cu -1.26 -0.94 -10.56; Cu 1.27 -0.94 -10.56; Cu 0.00 -5.44 -9.27; Cu 3.79 5.99 8.19; Cu 3.78 0.91 10.20; Cu -3.79 5.63 -8.55; Cu -1.26 -3.49 -10.27; Cu 1.27 -3.49 -10.27; Cu 1.26 -1.45 10.82; Cu -1.27 -1.45 10.82; Cu -2.53 -5.44 -9.27; Cu 2.53 -5.44 -9.27; Cu 0.00 -5.50 9.61; Cu -3.79 -0.94 -10.56; Cu 0.00 4.28 -10.51; Cu 2.53 -5.50 9.61; Cu -2.53 -5.50 9.61; Cu -3.79 -3.49 -10.27; Cu 0.00 5.21 10.25; Cu 3.79 -1.45 10.82; Cu 0.00 2.70 11.27; Cu -2.53 4.28 -10.51; Cu 2.53 4.28 -10.51; Cu -2.53 5.21 10.25; Cu 2.53 5.21 10.25; Cu 2.52 2.71 11.27; Cu -2.53 2.71 11.27; Cu -1.26 2.29 -11.58; Cu 1.26 2.29 -11.58; Cu 1.26 -3.88 11.18; Cu -1.26 -3.88 11.18; Cu -3.79 2.29 -11.58; Cu 0.00 -2.34 -12.19; Cu 0.00 0.25 12.42; Cu -3.79 -3.88 11.18; Cu -2.53 -2.34 -12.19; Cu 2.53 -2.34 -12.19; Cu 2.52 0.25 12.42; Cu -2.53 0.25 12.42; Cu -1.26 6.36 -10.95; Cu 1.27 6.36 -10.95; Cu 0.01 -4.84 -11.84; Cu -2.52 -4.84 -11.84; Cu 2.53 -4.84 -11.84; Cu -1.26 4.55 12.32; Cu 1.27 4.55 12.32; Cu -3.79 6.36 -10.95; Cu -1.26 -6.29 11.60; Cu 1.27 -6.29 11.60; Cu -3.79 4.55 12.32; Cu -3.78 -6.29 11.60"}, "run_times": ["relaxations with the learned potential PET-MAD, which propose the guest's sites, 3 runs (108 to 216 atoms): 88 to 667 s each on 16 vCPUs (AMD EPYC).", "r²SCAN relaxation, 4 runs (108 to 109 atoms): 95 to 267 s each on 8 vCPUs (AMD EPYC).", "r²SCAN single point, with a search for lower electronic states, in the DFT code, 2 runs (108 atoms): 354 to 514 s each on 16 vCPUs (AMD EPYC).", "PBEsol stresses of the perfect crystal, for its lattice, in the DFT code (1 atoms): 4 s on 16 vCPUs (AMD EPYC).", "PBEsol single point, with a search for lower electronic states, in the DFT code, 2 runs (108 atoms): 319 to 585 s each on 8 vCPUs (AMD EPYC).", "RPBE stresses of the perfect crystal, for its lattice, in the DFT code (1 atoms): 5 s on 16 vCPUs (AMD EPYC).", "RPBE single point, with a search for lower electronic states, in the DFT code, 2 runs (108 atoms): 466 to 680 s each on 8 vCPUs (AMD EPYC, Intel Xeon).", "r²SCAN relaxation, 18 runs (216 atoms): 172 to 1,273 s each on 16 vCPUs (AMD EPYC, AMD EPYC 9755, Intel Xeon, Intel Xeon 6975P-C).", "r²SCAN single point, with a search for lower electronic states, in the DFT code (216 atoms): 59 s on one H100.", "r²SCAN single point, with a search for lower electronic states, in the DFT code, 11 runs (216 atoms): 564 to 1,519 s each on 32 vCPUs (AMD EPYC, Intel Xeon).", "PBEsol single point, with a search for lower electronic states, in the DFT code, 2 runs (216 atoms): 695 to 1,018 s each on 16 vCPUs (AMD EPYC, Intel Xeon).", "RPBE single point, with a search for lower electronic states, in the DFT code, 2 runs (216 atoms): 2,165 to 2,532 s each on 16 vCPUs (Intel Xeon).", "PBEsol single point, with a search for lower electronic states, in the DFT code, 3 runs (216 atoms): 34 to 39 s each on one H100.", "RPBE single point, with a search for lower electronic states, in the DFT code, 3 runs (216 atoms): 39 to 41 s each on one H100."]}